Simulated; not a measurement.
{"series": "Wet etching of Si(OH)₂F–OSiH₃ by water", "what_changes": "the number of explicit waters", "about": "These values are gathered from the members' own records, and the series may have further members that aren't given here. A pair of members is compared in the methods that have both. The methods disagree on it if two put it in opposite orders, each by more than any stated margin, and it's otherwise too close to tell if one is within that margin. Signs are counted likewise. A percentage is null where the mean size is within the margin. Agreement between methods doesn't show that they're right.", "quantities": [{"quantity": "the free-energy barrier at 25 °C, in kJ/mol, as the largest rise from the separate reactants, their complex or an intermediate", "methods_and_checks": ["Each cluster is a free molecule, whose name gives the bond that breaks after a dash, or as atoms 1 and 2 of its SMILES, and one step's rate isn't a film's etch rate. The functionals' values are def2-TZVPD single points by PySCF 2.15.1, in SMD water unless another continuum is named, on B3LYP-D4's structures, which a learned potential proposed, and with B3LYP-D4's vibrations. Any CCSD(T) is Psi4 1.11's DLPNO, with MP2's correction to the basis limit and ωB97M-V's solvation. The separate reactants are the cluster alone, and the etchant with its waters, each at 1 mol/L but for water, which is pure. Every method's barrier is along the path whose top is the lowest found by ωB97M-V, though it may start from a minimum beside that path, and every method's highest free energy is on that same path, which needn't be the lowest by the other methods. These calculations missed their check against measurements. ωB97M-V's barriers are 13 kJ/mol (17%) off on average for molecules in water, and order 49 of 53 clearly different pairs rightly, but its differences are about as far off as the measured ones are large. Against films' etch rates it's 27 kJ/mol (30%) off for Si, Ge and their compounds, and 44 (54%) too low for metals' oxides. It orders only 24 of 35 clear pairs of films rightly, and wrongly makes nitride faster than silica in dilute HF, and Ge slower than Si in H₂O₂."], "members": [{"member": "no further water molecules", "note": "Associative.", "ωB97M-V": 125.7, "PBE0-D3(BJ)": 121.8, "r²SCAN-D4": 116.4, "LC-ωPBE-D3(BJ)": 124.3, "CCSD(T)": 135.9, "ωB97M-V in C-PCM": 125.2}, {"member": "1 further water molecule", "note": "Associative. Its record lists a doubt.", "ωB97M-V": 80.7, "PBE0-D3(BJ)": 78.6, "r²SCAN-D4": 69.3, "LC-ωPBE-D3(BJ)": 80.1, "CCSD(T)": 91.4, "ωB97M-V in C-PCM": 86.7}, {"member": "2 further water molecules", "note": "Associative.", "ωB97M-V": 62.2, "PBE0-D3(BJ)": 58.3, "r²SCAN-D4": 49.0, "LC-ωPBE-D3(BJ)": 61.3, "CCSD(T)": 74.6, "ωB97M-V in C-PCM": 70.0}, {"member": "3 further water molecules", "note": "Associative.", "ωB97M-V": 51.7, "PBE0-D3(BJ)": 53.8, "r²SCAN-D4": 48.6, "LC-ωPBE-D3(BJ)": 54.8, "CCSD(T)": 61.4, "ωB97M-V in C-PCM": 55.2}, {"member": "4 further water molecules", "note": "Associative.", "ωB97M-V": 55.4, "PBE0-D3(BJ)": 56.4, "r²SCAN-D4": 49.1, "LC-ωPBE-D3(BJ)": 56.5, "ωB97M-V in C-PCM": 63.0}, {"member": "6 further water molecules", "note": "Associative.", "ωB97M-V": 48.0, "PBE0-D3(BJ)": 48.2, "r²SCAN-D4": 42.2, "LC-ωPBE-D3(BJ)": 48.3, "ωB97M-V in C-PCM": 54.8}], "agreement": {"margin": 4.0, "all methods": {"on_each_member's_sign": {"agree": 6, "disagree": 0}, "on_each_pair's_order": {"agree": 11, "disagree": 0, "too_close_to_tell": 4}}, "PBE0-D3(BJ) against ωB97M-V": {"on_each_member's_sign": {"agree": 6, "disagree": 0}, "on_each_pair's_order": {"agree": 12, "disagree": 0, "too_close_to_tell": 3}, "mean_difference": -1.1, "mean_absolute_difference_as_percent_of_the_mean_size": 3.1, "mean_absolute_difference_in_changes_between_members_as_percent_of_their_mean_size": 9.7}, "r²SCAN-D4 against ωB97M-V": {"on_each_member's_sign": {"agree": 6, "disagree": 0}, "on_each_pair's_order": {"agree": 11, "disagree": 0, "too_close_to_tell": 4}, "mean_difference": -8.18, "mean_absolute_difference_as_percent_of_the_mean_size": 11.6, "mean_absolute_difference_in_changes_between_members_as_percent_of_their_mean_size": 14.6}, "LC-ωPBE-D3(BJ) against ωB97M-V": {"on_each_member's_sign": {"agree": 6, "disagree": 0}, "on_each_pair's_order": {"agree": 13, "disagree": 0, "too_close_to_tell": 2}, "mean_difference": 0.267, "mean_absolute_difference_as_percent_of_the_mean_size": 1.7, "mean_absolute_difference_in_changes_between_members_as_percent_of_their_mean_size": 6.1}, "ωB97M-V in C-PCM against ωB97M-V": {"on_each_member's_sign": {"agree": 6, "disagree": 0}, "on_each_pair's_order": {"agree": 13, "disagree": 0, "too_close_to_tell": 2}, "mean_difference": 5.2, "mean_absolute_difference_as_percent_of_the_mean_size": 7.6, "mean_absolute_difference_in_changes_between_members_as_percent_of_their_mean_size": 11.3}, "CCSD(T) against ωB97M-V": {"on_each_member's_sign": {"agree": 4, "disagree": 0}, "on_each_pair's_order": {"agree": 6, "disagree": 0}, "mean_difference": 10.7, "mean_absolute_difference_as_percent_of_the_mean_size": 13.4, "mean_absolute_difference_in_changes_between_members_as_percent_of_their_mean_size": 3.6}}}, {"quantity": "the path's highest free energy above the separate reactants at 25 °C, in kJ/mol", "methods_and_checks": ["Each cluster is a free molecule, whose name gives the bond that breaks after a dash, or as atoms 1 and 2 of its SMILES, and one step's rate isn't a film's etch rate. The functionals' values are def2-TZVPD single points by PySCF 2.15.1, in SMD water unless another continuum is named, on B3LYP-D4's structures, which a learned potential proposed, and with B3LYP-D4's vibrations. Any CCSD(T) is Psi4 1.11's DLPNO, with MP2's correction to the basis limit and ωB97M-V's solvation. The separate reactants are the cluster alone, and the etchant with its waters, each at 1 mol/L but for water, which is pure. Every method's barrier is along the path whose top is the lowest found by ωB97M-V, though it may start from a minimum beside that path, and every method's highest free energy is on that same path, which needn't be the lowest by the other methods. These calculations missed their check against measurements. ωB97M-V's barriers are 13 kJ/mol (17%) off on average for molecules in water, and order 49 of 53 clearly different pairs rightly, but its differences are about as far off as the measured ones are large. Against films' etch rates it's 27 kJ/mol (30%) off for Si, Ge and their compounds, and 44 (54%) too low for metals' oxides. It orders only 24 of 35 clear pairs of films rightly, and wrongly makes nitride faster than silica in dilute HF, and Ge slower than Si in H₂O₂."], "members": [{"member": "no further water molecules", "ωB97M-V": 125.7, "PBE0-D3(BJ)": 121.8, "r²SCAN-D4": 116.4, "LC-ωPBE-D3(BJ)": 124.3, "CCSD(T)": 135.9, "ωB97M-V in C-PCM": 125.2}, {"member": "1 further water molecule", "ωB97M-V": 80.7, "PBE0-D3(BJ)": 78.6, "r²SCAN-D4": 69.3, "LC-ωPBE-D3(BJ)": 80.1, "CCSD(T)": 91.4, "ωB97M-V in C-PCM": 86.7}, {"member": "2 further water molecules", "ωB97M-V": 62.2, "PBE0-D3(BJ)": 58.3, "r²SCAN-D4": 49.0, "LC-ωPBE-D3(BJ)": 61.3, "CCSD(T)": 74.6, "ωB97M-V in C-PCM": 70.0}, {"member": "3 further water molecules", "ωB97M-V": 51.7, "PBE0-D3(BJ)": 53.8, "r²SCAN-D4": 48.6, "LC-ωPBE-D3(BJ)": 54.8, "CCSD(T)": 61.4, "ωB97M-V in C-PCM": 55.2}, {"member": "4 further water molecules", "ωB97M-V": 55.4, "PBE0-D3(BJ)": 56.4, "r²SCAN-D4": 49.1, "LC-ωPBE-D3(BJ)": 56.5, "ωB97M-V in C-PCM": 63.0}, {"member": "6 further water molecules", "ωB97M-V": 48.0, "PBE0-D3(BJ)": 48.2, "r²SCAN-D4": 42.2, "LC-ωPBE-D3(BJ)": 48.3, "ωB97M-V in C-PCM": 54.8}], "agreement": {"margin": 4.0, "all methods": {"on_each_member's_sign": {"agree": 6, "disagree": 0}, "on_each_pair's_order": {"agree": 11, "disagree": 0, "too_close_to_tell": 4}}, "PBE0-D3(BJ) against ωB97M-V": {"on_each_member's_sign": {"agree": 6, "disagree": 0}, "on_each_pair's_order": {"agree": 12, "disagree": 0, "too_close_to_tell": 3}, "mean_difference": -1.1, "mean_absolute_difference_as_percent_of_the_mean_size": 3.1, "mean_absolute_difference_in_changes_between_members_as_percent_of_their_mean_size": 9.7}, "r²SCAN-D4 against ωB97M-V": {"on_each_member's_sign": {"agree": 6, "disagree": 0}, "on_each_pair's_order": {"agree": 11, "disagree": 0, "too_close_to_tell": 4}, "mean_difference": -8.18, "mean_absolute_difference_as_percent_of_the_mean_size": 11.6, "mean_absolute_difference_in_changes_between_members_as_percent_of_their_mean_size": 14.6}, "LC-ωPBE-D3(BJ) against ωB97M-V": {"on_each_member's_sign": {"agree": 6, "disagree": 0}, "on_each_pair's_order": {"agree": 13, "disagree": 0, "too_close_to_tell": 2}, "mean_difference": 0.267, "mean_absolute_difference_as_percent_of_the_mean_size": 1.7, "mean_absolute_difference_in_changes_between_members_as_percent_of_their_mean_size": 6.1}, "ωB97M-V in C-PCM against ωB97M-V": {"on_each_member's_sign": {"agree": 6, "disagree": 0}, "on_each_pair's_order": {"agree": 13, "disagree": 0, "too_close_to_tell": 2}, "mean_difference": 5.2, "mean_absolute_difference_as_percent_of_the_mean_size": 7.6, "mean_absolute_difference_in_changes_between_members_as_percent_of_their_mean_size": 11.3}, "CCSD(T) against ωB97M-V": {"on_each_member's_sign": {"agree": 4, "disagree": 0}, "on_each_pair's_order": {"agree": 6, "disagree": 0}, "mean_difference": 10.7, "mean_absolute_difference_as_percent_of_the_mean_size": 13.4, "mean_absolute_difference_in_changes_between_members_as_percent_of_their_mean_size": 3.6}}}]}